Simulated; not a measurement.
{"reaction": "IrH(CO)4 + CH3OH → Ir(CH3O)(CO)4 + H2", "what": "Protolysis in the gas: the CH3O of CH3OH takes the place of H on Ir, and that leaves with its H.", "about": "One reaction of two uncharged molecules in the gas. The first is a precursor for atomic layer or chemical vapour deposition, a fragment of one or the product of its earlier exchanges, and the other a co-reactant, etchant, by-product or radical that it may meet. Such reactions run where doses overlap, and are only analogues of those on a surface. The reaction was listed by rule, so the same pair may react faster in another way, and its molecules may never have been made. Each is taken as a monomer, though some, such as BH3 and many of Al's, dimerise. Formulas show which atoms are joined, and no multiple bonds.", "method": {"program": "PySCF 2.15.1, in Gaussian basis sets with density fitting. Elements beyond Kr have scalar-relativistic core potentials, and lighter ones no relativity.", "search": "The learned potential OrbMol-v2 searched each molecule's shapes, conformers and spins. It sought the path from random guesses with the bonds half made, and by drawing the free molecules together, and followed each saddle down on both sides. Isomers of one complex are taken to interconvert freely.", "structures": "The lowest few forms of each molecule and the lowest path's saddles were relaxed in ωB97X-D3(BJ), in def2-TZVP with def2-SVP on C and H. So were that path's intermediates, and the reactants' complex and the deepest one where the potential binds them by over 34 kJ/mol, in one whole spin. That functional also gave the harmonic vibrations (by finite differences), the dipoles, the Mayer bond orders and the Hirshfeld charges, whose free atoms are spherical, spin-restricted Hartree–Fock ones.", "energies": "Single points on those structures in def2-TZVPD, with no counterpoise correction. ωB97M-V is the main method, and each molecule has the spin that is lowest in it. Open shells are unrestricted, and so is a singlet saddle, pair's complex or molecule with a partly filled d shell, where ωB97X-D3(BJ) finds that lower. Those states were tested for stability only in that functional, from which the others start. The d⁰ molecules of Cr, Ru and Os were tested too, unless a doubt says otherwise, but are taken as open shells only where all four functionals prefer that by 8 kJ/mol or more, since exact exchange favours it. Other singlet molecules are restricted and untested. r²SCAN has no exact exchange, and usually puts barriers too low. Spin–orbit coupling is left out, but for the levels of free O, OH and halogen atoms, which are from separate first-order PBE0 runs in our DFT code.", "CCSD(T)": "On restricted Hartree–Fock orbitals with a frozen core, in def2-TZVPP, plus MP2's change on going to def2-QZVPP. It isn't extrapolated to a complete basis. Transition metals' outer s and p shells, and the d shells of Ga to Br and In to I, are correlated in these valence bases with no counterpoise correction, which overbinds their saddles and complexes (by up to 26 kJ/mol, or 39%, in a few tests in MP2).", "thermal_terms": "Ideal gases at 1 bar, of rigid rotors with unscaled harmonic vibrations, each in one conformer. The entropy of modes under about 100 cm⁻¹ is damped by Grimme's formula. All the methods share these terms."}, "known_errors": ["Against measurements on small molecules, ωB97M-V missed three of our five marks. Its reaction enthalpies are off by 7 kJ/mol on average (8%) in 27 cases with no transition metal, which passed, and by 20 (24%) in 14 with one, which missed. Its 16 rates of abstraction are off threefold on average, which passed. Its 12 other rates are off twentyfold, and their changes between like cases by 106%, which missed. The worst are its only two of transition metals: Ti(NMe2)4 with NH3 is ten million times too slow, for no known reason, and Fe(CO)4 with H2, which changes spin, 20,000 times too fast. Its 20 activation energies are off by 7 kJ/mol (42%), which missed. In that order CCSD(T), which lacks that Ti case, is off by 6%, 16%, elevenfold, eightfold and 21%. Four more cases have no calculated rate. Nearly all the rates are of silanes and germanes, and none is of Mo, W, Ru, Rh or Ir, nor of an exchange between centres, a silylation, an addition to an oxo or a transfer of O.", "In 47 random cases with a rate, most of them small, a separate search from other random starts gave one over ten times higher in 1 (2%), by 300,000 times, and over ten times lower in 2.", "DFT refines only the potential's lowest saddle for a stage, unless that fails. "], "molecules": {"IrH(CO)4": {"spin": "singlet", "reacting_bonds": ["Ir–H 1.62 Å, order 0.76"], "charges_e": ["Ir -0.02"], "dipole_D": 0.79, "symmetry_number": 3}, "CH3OH": {"spin": "singlet", "reacting_bonds": ["H–O 0.96 Å, order 0.98"], "dipole_D": 1.78, "symmetry_number": 1}, "Ir(CH3O)(CO)4": {"spin": "singlet", "reacting_bonds": ["Ir–O 2.03 Å, order 0.64"], "charges_e": ["Ir +0.10"], "dipole_D": 2.09, "symmetry_number": 1}, "H2": {"spin": "singlet", "reacting_bonds": ["H–H 0.76 Å, order 1.00"], "dipole_D": 0.0, "symmetry_number": 2}}, "reaction_enthalpy_at_298_K_kJ_mol": {"ωB97M-V": 106.0, "PW6B95-D3(BJ)": 101.1, "PBE0-D3(BJ)": 111.7, "r²SCAN-D4": 93.3, "CCSD(T)": 101.5, "range": "18.4 kJ/mol, 18% of their mean size", "signs": "agree"}, "of_which_zero_point_kJ_mol": -21.1, "reaction_entropy_at_298_K_J_mol_K": -37.1, "ωB97M-V_reaction_free_energy_at_1_bar_kJ_mol": {"100 °C": 120.2, "200 °C": 124.1, "300 °C": 127.8, "400 °C": 131.2}, "paths": [{"whole_spin": "singlet", "tries": 328, "path": "None was found, which doesn't show that the reaction is slow."}], "run_times": ["search over shapes, conformers and spins, with the learned potential OrbMol-v2, 4 runs (2 to 14 atoms): 12 to 84 s each on 4 vCPUs (AMD EPYC, Intel Xeon).", "ωB97X-D3(BJ) relaxations and vibrations, and single points in four functionals, in PySCF, 2 runs (10 to 14 atoms): 663 to 2,082 s each on 8 vCPUs (AMD EPYC, Intel Xeon).", "ωB97X-D3(BJ) relaxations and vibrations, and single points in four functionals, in PySCF, 2 runs (2 to 6 atoms): 8 to 31 s each on 4 vCPUs (AMD EPYC).", "search for a reaction's path, with the learned potential OrbMol-v2, 3 runs (16 atoms): 631 to 1,148 s each on 16 vCPUs (AMD EPYC).", "CCSD(T) in a triple-zeta basis, and MP2 in that and a quadruple-zeta one, in PySCF (10 atoms): 3,558 s on 16 vCPUs (AMD EPYC).", "CCSD(T) in a triple-zeta basis, and MP2 in that and a quadruple-zeta one, in PySCF, 2 runs (2 to 6 atoms): 4 to 21 s each on 4 vCPUs (AMD EPYC).", "CCSD(T) in a triple-zeta basis, and MP2 in that and a quadruple-zeta one, in PySCF (14 atoms): 6,321 s on 32 vCPUs (Intel Xeon)."]}